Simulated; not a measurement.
{"material": "Fm-3m Rb₂TeCl₆(100) on I4/mmm SrO₂(001)", "family": "junctions of semiconductors and insulators", "design": {"substrate": "SrO2", "film": "Rb2TeCl6", "fit": 1}, "method": "One abrupt interface between two stoichiometric slabs in vacuum, at 0 K, with the film strained to the substrate. Indices are on the axes of each space group's standard setting. Each crystal was relaxed beforehand in r²SCAN+rVV10 in VASP. The learned potential PET-MAD ranked its faces and endings, and with D3 chose the arrangement, and but for magnetic metals and some other magnets set the film's thinning and inner displacements and each slab's far face, which DFT holds as they are. r²SCAN+rVV10 in our DFT code (PAW, 480 eV, dipole correction) relaxed up to 6 Å on each side of the interface, and the same atoms of each slab alone, for up to three pairs of endings. The values are those of the pair with the highest work of separation less the cost of its two cuts, which is the potential's less what the bare slabs gain in DFT. Band edges are those of the unstrained bulk crystals in HSE06, plus any spin–orbit shift from r²SCAN in VASP, lined up by the atoms' potentials in each slab's middle, and followed to the interface along any field there.", "check_against_measurements": {"summary": "The valence offsets were compared with published measurements on 103 pairs, whatever face was measured, and the conduction offsets on 40, many of them derived from measured gaps. They were 0.91 and 0.93 eV off (root mean square). Half of the valence offsets were within 0.38 eV, but 19 missed by over 1 eV, and the worst by 3.9 eV. Sorted afterwards, those with a face that is said to be made neutral by a partly filled plane, or with a warning of a field, did no better than predicting no change, and those with a gap of over 6 eV were about 1.2 eV off. The work and the dipole are unchecked. About a fifth of the library was added after this comparison: most of its magnets, ordered alloys and semimetals, every crystal of over 24 atoms, and those with Pr, Nd or a noble gas.", "properties": {"valence offset": {"bar": "missed, with a mean error in a change of 0.92 eV, against a bar of 0.35 and 1.76 for predicting no change", "least_change_taken_as_resolved": "0.95 eV"}, "conduction offset": {"bar": "missed, with a mean error in a change of 0.70 eV, against a bar of 0.35 and 1.42 for predicting no change", "least_change_taken_as_resolved": "0.95 eV"}}}, "known_limit": "Our DFT code often warns that a k-mesh, which is shifted off Γ, lacks the crystal's symmetry. For 107 bulk crystals with that warning, the HSE06 gaps were within 0.1 eV of VASP's. Its effect on the slabs is untested.", "warnings": ["Nothing tests how far the two crystals would react in time, or whether this interface could be grown. Other faces, endings or oxygen contents can give very different values."], "caution": "Some of these results are doubtful; see the notes after them.", "substrate": {"formula": "SrO2", "space_group": "I4/mmm", "lattice_lengths_A": [3.532, 3.532, 6.64], "face": "(001)", "cells_in_the_ending": 1, "outer_planes_before_relaxing": "O, Sr at 0.7 Å, O at 1.5 Å", "on_the_relaxed_bare_face": "each element's outermost atom lies at a depth of 0.0 Å for O and 0.8 Å for Sr", "hse06_gap_eV": 4.7, "r2scan_rvv10_gap_without_spin_orbit_coupling_eV": 3.46, "spin_orbit_coupling_included": true, "bare_ionisation_energy_eV": 5.97, "bare_electron_affinity_eV": 1.27}, "film": {"formula": "Rb2TeCl6", "space_group": "Fm-3m", "lattice_lengths_A": [10.144, 10.144, 10.144], "face": "(100)", "cells_in_the_ending": 1, "outer_planes_before_relaxing": "RbCl, TeCl₄ at 2.5 Å (the cut goes through a plane of Rb₂Cl₂, and leaves it partly filled, with RbCl)", "on_the_relaxed_bare_face": "each element's outermost atom lies at a depth of 0.0 Å for Cl, 0.5 Å for Rb and 2.6 Å for Te", "note": "The lattice lengths are the unstrained crystal's, and the bare levels the strained film's.", "hse06_gap_eV": 3.07, "r2scan_rvv10_gap_without_spin_orbit_coupling_eV": 2.66, "spin_orbit_coupling_included": true, "bare_ionisation_energy_eV": 5.65, "bare_electron_affinity_eV": 2.57}, "fit": "1 cell of Rb₂TeCl₆(100) on 4 of SrO₂(001), with [01-1] along [100], in 49.9 Å² and 108 atoms; the film is strained by −1.5% and −1.5% in the plane and +1.7% along its normal", "values": {"valence_offset_eV": 0.0, "conduction_offset_eV": -1.63, "work_of_separation_J_per_m2": 0.19, "shortest_distance_across_A": 3.1, "interface_dipole_eV": -0.32, "alignment": "between types I and II, as the two valence edges are nearly level"}, "standard_errors": {}, "definitions": {"valence_offset_eV": "The film's valence edge less the substrate's.", "conduction_offset_eV": "The film's conduction edge less the substrate's.", "work_of_separation_J_per_m2": "The energy to part the interface into two relaxed slabs, with the film still strained.", "shortest_distance_across_A": "The shortest distance between an atom of the substrate and one of the film.", "interface_dipole_eV": "How far joining raises the film's levels against the substrate's, from where a common vacuum level puts them."}, "search": ["the learned potential PET-MAD, with D3's dispersion, relaxed 32 placings, and has a work of separation of 0.20 J/m² for this one", "SrO₂ ends, before relaxing and in one cell of its face, in O, Sr at 0.7 Å, O at 1.5 Å", "Rb₂TeCl₆ ends, before relaxing and in one cell of its face, in RbCl, TeCl₄ at 2.5 Å (the cut goes through a plane of Rb₂Cl₂, and leaves it partly filled, with RbCl)"], "other_endings": [], "bonding": "shortest distance across 3.10 Å (Cl–Sr, the film's atom first); contacts within 1.17 times their covalent radii and 0.7 Å of both atoms' shortest: Cl–Sr 2.0 per nm² at 3.10 Å, Rb–O 2.0 per nm² at 3.31 Å, Rb–Sr 2.0 per nm² at 3.82 Å", "structure": {"cell_A": [[7.063, 0.0, 0.0], [0.0, 7.063, 0.0], [0.0, 0.0, 56.0]], "symbols": "O Sr O O Sr O O Sr O O Sr O O Sr O O Sr O O Sr O O Sr O O Sr O O Sr O O Sr O O Sr O O Sr O O Sr O O Sr O O Sr O O Sr O O Sr O O Sr O O Sr O O Sr O O Sr O O Sr O O Sr O Cl Rb Te Cl Cl Cl Cl Cl Rb Rb Cl Te Cl Cl Cl Cl Cl Rb Rb Cl Te Cl Cl Cl Cl Cl Rb Rb Cl Te Cl Cl Cl Cl Rb Cl", "substrate_atoms": 72, "positions_from_the_learned_potential_A": [[3.53, 3.52, 7.32], [1.76, 1.76, 8.12], [3.53, 3.53, 8.83], [1.76, 1.77, 10.67], [7.06, 0.0, 11.42], [1.77, 1.77, 12.16], [0.0, 0.0, 13.99], [1.77, 1.77, 14.73], [0.0, 0.0, 15.48], [1.77, 1.77, 17.31], [0.0, 0.0, 18.05], [1.77, 1.77, 18.8], [0.0, 0.0, 20.63], [1.78, 1.76, 21.37], [0.01, 7.05, 22.11], [1.76, 1.76, 23.98], [0.0, 7.05, 24.64], [1.71, 1.77, 25.49], [3.53, 7.06, 7.32], [1.76, 5.29, 8.12], [3.53, 7.06, 8.83], [1.76, 5.3, 10.67], [7.06, 3.53, 11.42], [1.77, 5.3, 12.16], [0.0, 3.53, 13.99], [1.77, 5.3, 14.73], [0.0, 3.53, 15.48], [1.77, 5.3, 17.31], [0.0, 3.53, 18.05], [1.77, 5.3, 18.8], [0.0, 3.53, 20.63], [1.78, 5.29, 21.37], [0.01, 3.53, 22.11], [1.79, 5.3, 23.98], [7.06, 3.54, 24.55], [1.74, 5.3, 25.49], [7.06, 3.52, 7.32], [5.29, 1.76, 8.12], [7.06, 3.53, 8.83], [5.29, 1.77, 10.67], [3.53, 0.0, 11.42], [5.3, 1.77, 12.16], [3.53, 0.0, 13.99], [5.3, 1.77, 14.73], [3.53, 0.0, 15.48], [5.3, 1.77, 17.31], [3.53, 0.0, 18.05], [5.3, 1.77, 18.8], [3.53, 0.0, 20.63], [5.29, 1.76, 21.37], [3.53, 7.06, 22.12], [5.31, 1.76, 23.95], [3.53, 0.01, 24.73], [5.36, 1.76, 25.45], [7.06, 7.06, 7.32], [5.29, 5.29, 8.12], [7.06, 7.06, 8.83], [5.29, 5.3, 10.67], [3.53, 3.53, 11.42], [5.3, 5.3, 12.16], [3.53, 3.53, 13.99], [5.3, 5.3, 14.73], [3.53, 3.53, 15.48], [5.3, 5.3, 17.31], [3.53, 3.53, 18.05], [5.3, 5.3, 18.8], [3.53, 3.53, 20.63], [5.29, 5.29, 21.37], [3.54, 3.53, 22.12], [5.27, 5.3, 23.97], [3.54, 3.53, 24.84], [5.33, 5.3, 25.48], [0.17, 6.35, 48.68], [3.69, 6.35, 48.11], [0.16, 6.35, 46.08], [2.02, 1.02, 45.94], [5.37, 4.62, 45.94], [5.48, 1.13, 46.0], [1.91, 4.51, 45.99], [3.7, 2.82, 43.38], [0.16, 2.82, 43.45], [3.7, 6.35, 43.37], [0.16, 6.35, 43.54], [3.69, 2.82, 40.82], [5.57, 4.53, 40.82], [1.81, 1.12, 40.83], [1.99, 4.7, 40.82], [5.41, 0.95, 40.82], [0.16, 6.36, 38.21], [3.69, 6.36, 38.25], [0.16, 2.83, 38.24], [3.69, 2.82, 38.28], [0.16, 6.35, 35.67], [2.03, 1.0, 35.66], [5.34, 4.65, 35.67], [5.52, 1.17, 35.66], [1.88, 4.48, 35.67], [3.72, 2.85, 32.98], [0.17, 2.82, 33.12], [3.7, 6.37, 33.05], [0.15, 6.35, 33.12], [3.7, 2.85, 30.47], [5.51, 4.6, 30.52], [1.89, 1.05, 30.59], [1.9, 4.62, 30.57], [5.49, 1.04, 30.54], [0.19, 2.76, 28.34], [3.65, 2.85, 27.84]], "relaxed_positions_A": [[3.53, 3.52, 7.32], [1.76, 1.76, 8.12], [3.53, 3.53, 8.83], [1.76, 1.77, 10.67], [7.06, 0.0, 11.42], [1.77, 1.77, 12.16], [0.0, 0.0, 13.99], [1.77, 1.77, 14.73], [0.0, 0.0, 15.48], [1.77, 1.77, 17.31], [0.0, 0.0, 18.05], [1.77, 1.77, 18.8], [0.0, 0.0, 20.63], [1.78, 1.76, 21.38], [0.01, 7.06, 22.11], [1.77, 1.76, 23.97], [-0.0, 7.05, 24.62], [1.7, 1.78, 25.48], [3.53, 7.06, 7.32], [1.76, 5.29, 8.12], [3.53, 7.06, 8.83], [1.76, 5.3, 10.67], [7.06, 3.53, 11.42], [1.77, 5.3, 12.16], [0.0, 3.53, 13.99], [1.77, 5.3, 14.73], [0.0, 3.53, 15.48], [1.77, 5.3, 17.31], [0.0, 3.53, 18.05], [1.77, 5.3, 18.8], [0.0, 3.53, 20.63], [1.78, 5.3, 21.38], [0.0, 3.53, 22.1], [1.79, 5.3, 23.96], [7.06, 3.54, 24.53], [1.74, 5.29, 25.46], [7.06, 3.52, 7.32], [5.29, 1.76, 8.12], [7.06, 3.53, 8.83], [5.29, 1.77, 10.67], [3.53, 0.0, 11.42], [5.3, 1.77, 12.16], [3.53, 0.0, 13.99], [5.3, 1.77, 14.73], [3.53, 0.0, 15.48], [5.3, 1.77, 17.31], [3.53, 0.0, 18.05], [5.3, 1.77, 18.8], [3.53, 0.0, 20.63], [5.29, 1.76, 21.38], [3.53, 7.07, 22.12], [5.31, 1.75, 23.94], [3.53, 0.0, 24.71], [5.36, 1.77, 25.44], [7.06, 7.06, 7.32], [5.29, 5.29, 8.12], [7.06, 7.06, 8.83], [5.29, 5.3, 10.67], [3.53, 3.53, 11.42], [5.3, 5.3, 12.16], [3.53, 3.53, 13.99], [5.3, 5.3, 14.73], [3.53, 3.53, 15.48], [5.3, 5.3, 17.31], [3.53, 3.53, 18.05], [5.3, 5.3, 18.8], [3.53, 3.53, 20.63], [5.29, 5.3, 21.38], [3.53, 3.53, 22.12], [5.27, 5.3, 23.95], [3.54, 3.53, 24.8], [5.33, 5.29, 25.45], [0.17, 6.37, 48.64], [3.7, 6.36, 48.06], [0.17, 6.37, 46.04], [2.03, 1.03, 45.9], [5.37, 4.63, 45.9], [5.48, 1.14, 45.96], [1.92, 4.52, 45.95], [3.7, 2.84, 43.34], [0.17, 2.83, 43.4], [3.7, 6.36, 43.33], [0.17, 6.37, 43.49], [3.7, 2.83, 40.78], [5.57, 4.54, 40.78], [1.82, 1.13, 40.79], [1.99, 4.71, 40.78], [5.41, 0.96, 40.78], [0.17, 6.37, 38.17], [3.7, 6.37, 38.2], [0.17, 2.84, 38.2], [3.7, 2.83, 38.23], [0.17, 6.37, 35.62], [2.04, 1.01, 35.62], [5.35, 4.66, 35.63], [5.53, 1.18, 35.62], [1.88, 4.49, 35.62], [3.71, 2.86, 32.96], [0.17, 2.83, 33.06], [3.7, 6.38, 33.0], [0.16, 6.36, 33.08], [3.7, 2.85, 30.45], [5.52, 4.61, 30.49], [1.89, 1.06, 30.54], [1.89, 4.62, 30.51], [5.5, 1.05, 30.51], [0.19, 2.74, 28.26], [3.67, 2.85, 27.83]], "largest_force_eV_per_A": 0.079}, "notes_on_the_results": {"warnings": ["Rb₂TeCl₆'s bare levels, and so the dipole, are those of its partly filled plane, and may be far from a real surface's. So may the line-up, where the crystals hardly bond."]}, "run_times": ["structure search with the learned potential PET-MAD and D3 (108 atoms): 284 s on 16 vCPUs (AMD EPYC).", "r²SCAN+rVV10 potentials and edges of a bulk crystal in our DFT code, 2 runs (3 to 9 atoms): 5 to 7 s each on 16 vCPUs (AMD EPYC, Intel Xeon).", "HSE06 band edges of a bulk crystal in our DFT code, 2 runs (3 to 9 atoms): 7 to 8 s each on 16 vCPUs (AMD EPYC, Intel Xeon).", "r²SCAN+rVV10 relaxation of a slab in our DFT code, 3 runs (36 to 108 atoms): 27 to 124 s each on 16 vCPUs (AMD EPYC).", "r²SCAN+rVV10 single point of a slab in our DFT code, 3 runs (36 to 108 atoms): 47 to 154 s each on 16 vCPUs (AMD EPYC, Intel Xeon)."]}